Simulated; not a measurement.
{"formula": "Li6PoO6", "space_group": "R-3m", "property": "Bader charges", "method": {"name": "r²SCAN, with Bader's analysis of the density", "program": "our DFT code", "known_error": "In our tests on over 100 crystals, our DFT code's and VASP's mean charges of an element differed by 0.01 e in the median, and by about 0.3 e at most, in perchlorates, where our DFT code's match a calculation with all the electrons."}, "notes": ["A Bader charge is not an oxidation state: in a salt it's usually smaller, and in an alloy it also counts how the atoms share the space.", "Our own script averages the atoms' charges, and gives any maximum of the density on a bond between two like atoms of a non-metal or metalloid to those atoms.", "The values leave out spin–orbit coupling.", "The remaining notes are on the crystal's structure and ground state.", "Nearly all the compounds of Po from which the hull is built are copies of like elements' compounds, so a missing competing phase is likelier than usual."], "caution": "The crystal's structure or ground state is in some doubt; see the notes after the results.", "values": {"mean_charges_e": {"Li": 0.89, "Po": 2.98, "O": -1.39}, "mean_basin_volumes_Å3": {"Li": 3.0, "Po": 12.0, "O": 18.3}}, "structure": {"cell": {"a": 8.279, "c": 7.314}, "sites": [["Li", "18f", 0.3527, 0, 0], ["Po", "3a", 0, 0, 0], ["O", "18h", 0.1217, 0.8783, 0.1484]], "relaxed_in": "r²SCAN", "starting_structure": "a guess, made by putting other elements into another crystal's structure, with its cell estimated from like compounds, by learned potentials and a fit to DFT's volumes"}, "ground_state": {"method": "r²SCAN", "program": "our DFT code", "energy_above_hull_meV_per_atom": 0, "magnetic_order": "none"}, "notes_on_the_results": {"notes": ["The basins leave out 3% of the cell, where the density is under 0.001 electrons per bohr³.", "The remaining notes are on the crystal's structure and ground state.", "An estimate puts this formula's other structure higher. It rests on a stored DFT result in our DFT code's r²SCAN.", "Spin–orbit coupling narrows the gap in r²SCAN little, if at all. In our tests on such compounds of Pb, Bi or Po, that gap was typically 20 to 30% narrower than HSE06's, which may itself be too wide."]}, "run_times": {"this_property": ["Our DFT code, r²SCAN single point with Bader charges (13 atoms, 7×7×7 k-mesh): 23 s on 4 vCPUs (Intel Xeon)."]}}